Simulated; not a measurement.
{"formula": "Y6MnGe2S14", "space_group": "P3", "property": "surface energy and band edges", "of": {"face": "(1 0 -1 1)", "terminations": ["half a plane of S, with S at 0.23 Å and Mn at 0.64 Å beneath it as cut", "GeS, with S at 0.30 Å, half a plane of S at 0.44 Å and Y at 0.53 Å beneath it as cut"]}, "method": {"name": "r²SCAN on a slab", "program": "dft"}, "notes": ["The cut isn't flat, but goes round some atoms.", "The slab's two sides differ, so its energy and stress are their means, and any pair of numbers is in the order of the terminations.", "The slab is bare and stoichiometric. A learned potential (PET-OMat) chose its cut.", "The remaining notes are on the crystal's structure and ground state.", "r²SCAN can choose the wrong magnetic order, or give one to a crystal that really has none."], "caution": "Some of these results are doubtful; see the notes after them.", "structure": {"cell": {"a": 9.789, "c": 5.872}, "sites": [["Y", "3d", 0.1392, 0.358, 0], ["Y", "3d", 0.3607, 0.2219, 0.4924], ["Mn", "1a", 0, 0, 0.6972], ["Ge", "1b", "1/3", "2/3", 0.5789], ["Ge", "1c", "2/3", "1/3", 0.0695], ["S", "1b", "1/3", "2/3", 0.205], ["S", "1c", "2/3", "1/3", 0.6966], ["S", "3d", 0.0993, 0.251, 0.4477], ["S", "3d", 0.0973, 0.5751, 0.7371], ["S", "3d", 0.2501, 0.1492, 0.93], ["S", "3d", 0.521, 0.0976, 0.229]], "relaxed_in": "r²SCAN", "starting_structure": "a guess, made by putting other elements into another crystal's structure, and relaxing or resizing it with learned potentials", "slab": {"atoms": 230, "thickness_A": 24.1, "surface_cell": {"a": 9.79, "b": 20.62, "gamma": 90.0}}}, "values": {"mean_surface_energy_J_per_m2": null, "ionisation_energy_eV": null, "electron_affinity_eV": null}, "ground_state": {"method": "r²SCAN", "program": "dft", "energy_above_hull_meV_per_atom": 0, "magnetic_order": "antiferromagnetic"}, "notes_on_the_results": {"notes": ["As cut, the slab has an electric field inside, from a polar cut or from charge that passes between its sides, and it wasn't relaxed. Another termination of this face needn't have one. Such a field tilts a slab's levels, and makes its energy depend on its thickness. So its figures are unreliable, and none is given as a value.", "The cut breaks 12.9 Y–S (2.71 to 3.44 Å), 2.0 Ge–S (2.19 to 2.20 Å) and 1.0 Mn–S (2.53 Å) bonds per nm², besides 1.0 Y–Mn (3.31 Å) contacts, for the two new faces together.", "The remaining notes are on the crystal's structure and ground state.", "Without a U, the gap in r²SCAN of a compound with moments on an open d shell can be several times too narrow."], "on_the_method": {"known_error": "None applies, since it gives no value."}}, "run_times": {"this_property": ["The learned potential PET-OMat, first guess at the structure, which DFT may not use (46 atoms): 12 s on 4 vCPUs (AMD EPYC).", "The learned potential PET-OMat, screening and relaxations of candidate slabs, 6 runs: from 20 s (at most 96 atoms) to 8.6 min (at most 200 atoms, 8 faces) on 16 vCPUs (AMD EPYC), summing to 24 min.", "r²SCAN single point, 24 runs (spin-polarised): from 26 s (46 atoms, 18 k-points) to 47 min (230 atoms, 3 k-points, cell with vacuum) on 16 vCPUs (AMD EPYC), summing to 2.4 h.", "r²SCAN single point, 7 runs (spin-polarised): from 5.6 min (92 atoms, 144 k-points) to 61 min (230 atoms, 18 k-points, cell with vacuum) on 32 vCPUs, summing to 3.3 h.", "r²SCAN relaxation in a fixed cell, 7 runs (spin-polarised, cell with vacuum): from 56 s (46 atoms, 4 k-points, 7 steps) to 11 min (92 atoms, 12 k-points, 8 steps) on 16 vCPUs (AMD EPYC), summing to 35 min.", "r²SCAN relaxation in a fixed cell (184 atoms, 12 k-points, spin-polarised, cell with vacuum, 13 steps): 38 min on 32 vCPUs (Intel Xeon).", "r²SCAN single point with band energies, 3 runs (spin-polarised): from 19 s (46 atoms, 9 k-points, bands at 1 k-point) to 9.5 min (138 atoms, 6 k-points, bands at 14 k-points, cell with vacuum) on 16 vCPUs (AMD EPYC), summing to 15 min.", "r²SCAN single point with band energies (184 atoms, 24 k-points, bands at 14 k-points, spin-polarised, cell with vacuum): 21 min on 32 vCPUs (Intel Xeon).", "HSE06 single point with band energies (46 atoms, 9 k-points, bands at 1 k-point, spin-polarised): 82 s on 32 vCPUs (AMD EPYC).", "HSE06 single point, 2 runs (spin-polarised, cell with vacuum): 8.8 min (46 atoms, 9 k-points) and 10 min (92 atoms, 4 k-points) on 16 vCPUs (AMD EPYC).", "Together these used 202 vCPU-hours.", "These runs were for 7 cuts of its faces together."]}}